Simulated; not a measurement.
{"formula": "Y2AsSe", "space_group": "I4_1/amd", "property": "plasma frequency and Fermi velocity", "method": {"name": "r²SCAN", "program": "The DFT code and BoltzTraP2 26.3.1", "known_error": "In our tests on 28 metals, its plasma frequencies missed the measured ones by 13% in the median and were mostly too high, most of all in the magnets Fe and FeSn, at 1.7 and 2.6 times the measured."}, "notes": ["BoltzTraP2 interpolated the bands from 657 irreducible k-points. The sums over the Fermi surface are at 300 K, without spin–orbit coupling. The plasma frequency is Drude's, unscreened. All electrons are taken to have one mean free path λ, which isn't calculated. Correlations that make electrons heavier are left out."], "values": {"plasma_frequency_eV": 4.62, "rms_fermi_velocity_1e5_m_per_s": 7.71, "resistivity_times_mean_free_path_1e-16_ohm_m2": 18.4, "lowest_plasma_frequency_eV": 4.1, "highest_plasma_frequency_eV": 4.86, "resistivity_times_mean_free_path_along_best_axis_1e-16_ohm_m2": 17.0, "resistivity_times_mean_free_path_along_worst_axis_1e-16_ohm_m2": 22.0}, "structure": {"origin_choice": 2, "cell": {"a": 5.784, "c": 11.619}, "sites": [["Y", "8e", 0, 0.25, 0.1188], ["As", "4a", 0, 0.75, 0.125], ["Se", "4b", 0, 0.25, 0.375]], "relaxed_in": "r²SCAN", "starting_structure": "a guess, made by putting other elements into another crystal's structure, and relaxing or resizing it with learned potentials"}, "ground_state": {"method": "r²SCAN", "program": "dft", "energy_above_hull_meV_per_atom": 0, "magnetic_order": "none"}, "notes_on_the_results": {"notes": ["The plasma frequency is 4.86 eV in the ab plane and 4.10 along c, with a root mean square of 4.62. On their own k-mesh, these sums have 0.33 states per eV and atom at the Fermi level.", "The resistivity times λ is 17.0 × 10⁻¹⁶ Ω m² in the ab plane and 22.0 along c, with a harmonic mean of 18.4."]}, "run_times": {"this_property": ["r²SCAN single point with band energies, 2 runs (8 atoms, 245 k-points): 11 s (bands at 46 k-points) and 15 s (bands at 105 k-points) on 4 vCPUs (AMD EPYC).", "r²SCAN single point with band energies, 5 runs (8 atoms, 245 k-points): from 11 s (bands at 278 k-points) to 15 s (bands at 657 k-points) on 16 vCPUs (AMD EPYC), summing to 66 s.", "BoltzTraP2, band interpolation and Boltzmann transport, 4 runs (8 atoms, 4 bands): from 11 s (46 irreducible k-points) to 15 s (657 irreducible k-points) on 4 vCPUs (AMD EPYC), summing to 49 s.", "Together these used 23 vCPU-minutes."]}}